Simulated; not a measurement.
{"capacitor": "A film of polar (Pca2₁) Hf₀.₅Zr₀.₅O₂ (111), 6 cation planes thick, at the polar bulk's lattice, between Ru(0001) electrodes, polarised upwards, with one added H atom in the top electrode", "model": "It's a periodic stack at 0 K, which starts as one domain with abrupt, coherent interfaces, though the search may move their outermost anions. One slab of the electrode joins the film's top to the next image's bottom, which shorts the capacitor. The cell's area is 45.3 Å², each plane has 4 of the film's cations, and the electrodes are strained onto it. The alloy is one ordered arrangement, with the same composition in every layer, so its gap can differ from a random alloy's. Unless a change is named, the film starts stoichiometric, with each face ending in a whole plane of O, one for each outermost cation. Its polar axis is at about 55° to its normal. Polarisation is counted from the cubic fluorite's, with every O kept between its two planes of cations.", "method": "Plane-wave PAW DFT in VASP 6.6.1 at 520 eV, with 4 irreducible k-points, Gaussian smearing of 0.15 eV and no spin. For each face the learned potential PET-MAD proposed structures, from a basin-hopping search of the registry and the outermost atoms' places, at one orientation of the electrode. Where it found several low ones, they were ranked by three DFT steps each, in a film of 4 cation planes whose middle was held as in the bulk. The whole stack's atoms and its third cell vector were then relaxed in r²SCAN+rVV10, with PET-MAD proposing the steps. Every other method is a single point on that structure. In that relaxed stack PET-MAD tried 24 places for the atom. After three DFT steps its best starts had 0.00 eV and 0.06 eV over the one that was relaxed in r²SCAN+rVV10, as a neutral cell. The defect repeats every 45 Å² (2.2×10¹⁴ cm⁻²), with its nearest image 7.1 Å away. A defect can trade electrons with the electrodes, and a charged one is then a sheet of charge, which can cost more than a dilute one would. The H comes from H₂ at 0 K, with no zero-point energy or correction of the molecule's binding. Where atoms took each other's sites, the defect is given where it ended. The bands' shifts are those of the electrostatic potential at the cations. A barrier is the distance from the Fermi level to the film's band edge, extrapolated to its outermost cations along the straight line of the electrostatic potential at its middle's atoms, whose slope is the field. In a polar (001) fluorite that line is fitted with a tail from each face, which falls to 31% a plane, so its field is the one that the middle would have without the faces' distortions. r²SCAN+rVV10's edges are those of a crystal that repeats the film's middle, on a Γ-centred mesh and without spin–orbit coupling. A layer's offset is null where it lacks a fifth or more of the bulk's anions.", "known_errors": "These energies have no measured values to be checked against. Faces of nearly the same energy can have very different barriers, and the search can miss a lower one. Between HfO₂, Hf₀.₅Zr₀.₅O₂ and ZrO₂ on one electrode, beyond the usual shift between those films, 30% of the barriers differed by over 0.25 eV (14% of their mean), and the worst by 2.5 eV, which can reverse the change on switching. So such a difference may come from the face that was found, and not from the film or electrode.", "numerical_checks": "The relaxation took 3 DFT points, and left a largest force of 0.019 eV/Å. A single point with spin ended with no moment over 0.05 µB.", "the_film's_bulk": {"lattice": "stress-free", "atoms_in_its_cell": 12, "that_cell's_r²SCAN+rVV10_edges_A": [5.245, 5.035, 5.057], "angles_deg": [90.0, 90.0, 90.0], "gaps_eV": {"r²SCAN+rVV10": 4.59, "PBEsol": 4.03, "LDA": 3.97, "RPBE": 4.14, "TASK": 5.33, "HSE06": 5.75}, "the_polar_phase's_r²SCAN+rVV10_polarisation_across_the_film_uC_per_cm2": 31.9, "its_PBEsol_optical_permittivity": 5.31}, "the_electrodes": {"crystal": "hcp Ru", "face": "Ru(0001)", "r²SCAN+rVV10_bulk_a_b_c_A": [2.699, 2.699, 4.255], "principal_strains_to_fit_the_film_percent": [2.6, -0.1], "atomic_planes": 6, "atoms_in_its_first_plane": {"Ru": 7}}, "energy_to_make_it_eV": {"r²SCAN+rVV10": 0.13, "PBEsol": -0.07, "LDA": -0.25, "RPBE": 0.39, "the_methods_agree_in_sign": "no", "PBEsol_on_a_finer_k-mesh": -0.04}, "without_the_defect": {"outcome": "It stays polar, with 109% of the bulk's polarisation across its middle.", "r²SCAN+rVV10_barriers_at_the_bottom_and_top_eV": {"for_electrons": [1.82, 2.02], "for_holes": [2.77, 2.56]}, "r²SCAN+rVV10_upward_field_MV_per_cm": 1.4}, "r²SCAN+rVV10_surroundings": {"the_moved_or_added_atom": {"height_above_the_bottom_cation_plane_A": 18.24, "its_nearest_atoms_A": "Ru 1.84; Ru 1.86; Ru 1.88; Ru 1.98; Ru 2.16; Ru 2.17", "Bader_charge_e": -0.18, "depth_past_the_electrode's_first_plane_of_metal_A": 0.7}, "electrons_that_the_electrode's_own_atoms_gain_at_the_bottom_and_top_by_Bader": [0.01, -0.18], "cation_planes_from_the_bottom": {"height_A": [0.0, 2.96, 5.91, 8.86, 11.81, 14.74], "cations'_offset_above_their_layer's_anions_A": [0.16, 0.19, 0.18, 0.18, 0.18, 0.23], "that_offset_in_the_bulk_A": [0.17, 0.17, 0.17, 0.17, 0.17, 0.17], "states_at_the_Fermi_level_per_eV_and_cation": [0.09, 0.0053, 0.00026, 0.00031, 0.0061, 0.11], "cations'_mean_Bader_charge_e": [2.57, 2.67, 2.67, 2.67, 2.67, 2.52], "that_offset_without_the_defect_A": [0.16, 0.19, 0.18, 0.18, 0.18, 0.23], "the_defect's_shift_of_the_bands_against_the_Fermi_level_eV": [0.0, 0.01, 0.01, 0.01, 0.01, 0.0]}}, "r²SCAN+rVV10_structure": {"formula": "O48Hf12Zr12Ru42H1", "cell_A": [[-3.486, 6.227, 0.0], [-7.27, 0.0, 0.0], [1.637, 1.412, 30.872]], "only_these_atoms_are_printed": "those within 4.5 Å of the defect", "atoms_x_y_z_A": "O -7.63 6.05 13.79; Hf -6.70 4.29 14.60; Hf -4.87 1.39 14.81; O -6.51 0.15 15.37; O -2.94 1.74 15.46; O -5.03 3.40 15.54; Ru -5.98 0.43 17.42; Ru -3.08 1.44 17.49; Ru -7.30 4.88 17.51; Ru -5.24 3.25 17.56; Ru -7.86 2.34 17.57; Ru -4.67 5.83 17.59; Ru -2.59 4.08 17.62; H -4.35 0.30 18.24; Ru -4.78 1.70 19.57; Ru -7.39 0.80 19.60; Ru -6.21 6.13 19.61; Ru -2.13 2.57 19.63; Ru -4.17 4.35 19.63; Ru -6.81 3.48 19.63; Ru -8.85 5.24 19.64; Ru -3.22 1.40 21.70; Ru -5.83 0.52 21.70; Ru -7.28 4.96 21.72"}, "run_times": ["r²SCAN+rVV10 relaxation of the film's bulk crystal in VASP (12 atoms): 830 s on 32 vCPUs (AMD EPYC).", "r²SCAN+rVV10, PBEsol, LDA, RPBE, TASK band edges of the film's bulk crystal in VASP (12 atoms): 117 s on 32 vCPUs (AMD EPYC).", "HSE06 band edges of the film's bulk crystal in VASP (12 atoms): 3,415 s on 32 vCPUs (AMD EPYC).", "r²SCAN+rVV10 Berry phases and PBEsol optical permittivity of the film's bulk crystal in VASP (12 atoms): 938 s on 32 vCPUs (AMD EPYC).", "r²SCAN+rVV10 relaxation of an electrode's bulk crystal in VASP (2 atoms): 217 s on 16 vCPUs (AMD EPYC).", "r²SCAN+rVV10 relaxation and single points of a molecule in VASP (2 atoms): 117 s on 16 vCPUs (AMD EPYC).", "search for an interface's structure with the learned potential PET-MAD, 2 runs (78 atoms): 348 to 415 s each on 32 vCPUs (AMD EPYC).", "first relaxation of a capacitor with the learned potential PET-MAD, 5 runs (90 to 114 atoms): 17 to 27 s each on 8 vCPUs (AMD EPYC, Intel Xeon).", "r²SCAN+rVV10 relaxation of a capacitor in VASP, with steps from PET-MAD, 7 runs (90 to 115 atoms): 1,007 to 2,160 s each on 32 vCPUs (AMD EPYC, Intel Xeon).", "search for a defect's site with the learned potential PET-MAD (114 atoms): 49 s on 32 vCPUs (Intel Xeon).", "r²SCAN+rVV10 single point of a capacitor in VASP, with Bader charges by critic2, 2 runs (114 to 115 atoms): 701 to 1,090 s each on 32 vCPUs (AMD EPYC, Intel Xeon).", "PBEsol, LDA, RPBE single points of a capacitor in VASP, 2 runs (114 to 115 atoms): 741 to 815 s each on 32 vCPUs (AMD EPYC).", "PBEsol single point of a capacitor in VASP, 2 runs (114 to 115 atoms): 738 to 1,480 s each on 32 vCPUs (AMD EPYC, Intel Xeon).", "r²SCAN+rVV10 single point of a capacitor with spin in VASP, 2 runs (114 to 115 atoms): 1,820 to 2,479 s each on 32 vCPUs (AMD EPYC, Intel Xeon).", "TASK single point of a capacitor in VASP (114 atoms): 727 s on 32 vCPUs (Intel Xeon).", "r²SCAN+rVV10 band edges and Berry phase of a crystal that repeats the film's middle in VASP (12 atoms): 73 s on 32 vCPUs (AMD EPYC)."]}